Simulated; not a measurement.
{"material": "Fm-3m CdO(100) on P4/nmm BaHI(001)", "family": "junctions of semiconductors and insulators", "design": {"substrate": "BaHI", "film": "CdO", "fit": 1}, "method": "One abrupt interface between two stoichiometric slabs in vacuum, at 0 K, with the film strained to the substrate. Indices are on the axes of each space group's standard setting. Each crystal was relaxed beforehand in r²SCAN+rVV10 in VASP. The learned potential PET-MAD ranked its faces and endings, and with D3 chose the arrangement, and but for magnetic metals and some other magnets set the film's thinning and inner displacements and each slab's far face, which DFT holds as they are. r²SCAN+rVV10 in our DFT code (PAW, 480 eV, dipole correction) relaxed up to 6 Å on each side of the interface, and the same atoms of each slab alone, for up to three pairs of endings. The values are those of the pair with the highest work of separation less the cost of its two cuts, which is the potential's less what the bare slabs gain in DFT. Band edges are those of the unstrained bulk crystals in HSE06, plus any spin–orbit shift from r²SCAN in VASP, lined up by the atoms' potentials in each slab's middle, and followed to the interface along any field there.", "check_against_measurements": {"summary": "The valence offsets were compared with published measurements on 103 pairs, whatever face was measured, and the conduction offsets on 40, many of them derived from measured gaps. They were 0.91 and 0.93 eV off (root mean square). Half of the valence offsets were within 0.38 eV, but 19 missed by over 1 eV, and the worst by 3.9 eV. Sorted afterwards, those with a face that is said to be made neutral by a partly filled plane, or with a warning of a field, did no better than predicting no change, and those with a gap of over 6 eV were about 1.2 eV off. The work and the dipole are unchecked. About a fifth of the library was added after this comparison: most of its magnets, ordered alloys and semimetals, every crystal of over 24 atoms, and those with Pr, Nd or a noble gas.", "properties": {"valence offset": {"bar": "missed, with a mean error in a change of 0.92 eV, against a bar of 0.35 and 1.76 for predicting no change", "least_change_taken_as_resolved": "0.95 eV"}, "conduction offset": {"bar": "missed, with a mean error in a change of 0.70 eV, against a bar of 0.35 and 1.42 for predicting no change", "least_change_taken_as_resolved": "0.95 eV"}}}, "known_limit": "Our DFT code often warns that a k-mesh, which is shifted off Γ, lacks the crystal's symmetry. For 107 bulk crystals with that warning, the HSE06 gaps were within 0.1 eV of VASP's. Its effect on the slabs is untested.", "warnings": ["Nothing tests whether the two crystals would react, or whether this interface could be grown. Other faces, endings or oxygen contents can give very different values."], "caution": "Some of these results are doubtful; see the notes after them.", "substrate": {"formula": "BaHI", "space_group": "P4/nmm", "lattice_lengths_A": [4.715, 4.715, 7.7], "face": "(001)", "cells_in_the_ending": 1, "outer_planes_before_relaxing": "I, Ba at 1.3 Å, H₂ at 2.6 Å", "hse06_gap_eV": 3.49, "r2scan_rvv10_gap_without_spin_orbit_coupling_eV": 3.06, "spin_orbit_coupling_included": true, "bare_ionisation_energy_eV": 6.22, "bare_electron_affinity_eV": 2.73}, "film": {"formula": "CdO", "space_group": "Fm-3m", "lattice_lengths_A": [4.706, 4.706, 4.706], "face": "(100)", "cells_in_the_ending": 1, "outer_planes_before_relaxing": "CdO, CdO at 2.4 Å", "note": "The lattice lengths are the unstrained crystal's, and the bare levels the strained film's.", "hse06_gap_eV": 0.88, "r2scan_rvv10_gap_without_spin_orbit_coupling_eV": 0.06, "spin_orbit_coupling_included": true, "bare_ionisation_energy_eV": 5.72, "bare_electron_affinity_eV": 4.85}, "fit": "2 cells of CdO(100) on 1 of BaHI(001), with [010] along [100], in 22.2 Å² and 58 atoms; the film is strained by +0.2% and +0.2% in the plane and +0.0% along its normal", "values": {"valence_offset_eV": 0.81, "conduction_offset_eV": -1.81, "work_of_separation_J_per_m2": 0.34, "shortest_distance_across_A": 3.16, "interface_dipole_eV": 0.31, "alignment": "straddling (type I), with the lower conduction edge in CdO and the higher valence edge in CdO"}, "standard_errors": {}, "definitions": {"valence_offset_eV": "The film's valence edge less the substrate's.", "conduction_offset_eV": "The film's conduction edge less the substrate's.", "work_of_separation_J_per_m2": "The energy to part the interface into two relaxed slabs, with the film still strained.", "shortest_distance_across_A": "The shortest distance between an atom of the substrate and one of the film.", "interface_dipole_eV": "How far joining raises the film's levels against the substrate's, from where a common vacuum level puts them."}, "search": ["the learned potential PET-MAD, with D3's dispersion, relaxed 32 placings, and has a work of separation of 0.32 J/m² for this one", "BaHI ends, before relaxing and in one cell of its face, in I, Ba at 1.3 Å, H₂ at 2.6 Å", "CdO ends, before relaxing and in one cell of its face, in CdO, CdO at 2.4 Å"], "other_endings": [], "bonding": "shortest distance across 3.16 Å (Cd–I, the film's atom first); contacts within 1.17 times their covalent radii and 0.7 Å of both atoms' shortest: Cd–I 4.5 per nm² at 3.16 Å", "structure": {"cell_A": [[4.715, 0.0, 0.0], [0.0, 4.715, 0.0], [0.0, 0.0, 60.48]], "symbols": "I Ba H H Ba I I Ba H H Ba I I Ba H H Ba I Cd O Cd O Cd O Cd O Cd O Cd O Cd O Cd O Cd O Cd O Cd O Cd O Cd O Cd O Cd O Cd O Cd O Cd O Cd O Cd O", "substrate_atoms": 18, "positions_from_the_learned_potential_A": [[2.36, 0.0, 7.89], [4.71, 2.36, 9.3], [0.0, 4.71, 10.6], [2.35, 2.35, 10.6], [2.35, 0.0, 11.92], [0.0, 2.36, 13.19], [2.36, 0.0, 15.63], [0.0, 2.36, 16.93], [0.0, 0.0, 18.26], [2.36, 2.36, 18.26], [2.36, 0.0, 19.59], [0.0, 2.36, 20.89], [2.36, 0.0, 23.33], [4.71, 2.36, 24.61], [0.01, 4.71, 25.9], [2.35, 2.35, 25.9], [2.37, 4.7, 27.23], [0.01, 2.35, 28.42], [4.07, 0.49, 52.59], [4.07, 2.85, 52.59], [4.07, 2.85, 50.27], [4.07, 0.49, 50.26], [4.07, 0.49, 47.93], [4.07, 2.85, 47.93], [4.07, 2.85, 45.58], [4.07, 0.49, 45.58], [4.07, 0.49, 43.23], [4.07, 2.85, 43.23], [4.07, 2.85, 40.87], [4.07, 0.49, 40.87], [4.07, 0.49, 38.52], [4.07, 2.85, 38.52], [4.07, 2.85, 36.16], [4.07, 0.49, 36.16], [4.07, 0.49, 33.84], [4.07, 2.85, 33.83], [4.07, 2.85, 31.51], [4.06, 0.48, 31.48], [1.72, 2.85, 52.59], [1.71, 0.49, 52.59], [1.72, 0.49, 50.27], [1.71, 2.85, 50.26], [1.72, 2.85, 47.93], [1.72, 0.49, 47.93], [1.72, 0.49, 45.58], [1.72, 2.85, 45.58], [1.72, 2.85, 43.23], [1.72, 0.49, 43.23], [1.72, 0.49, 40.87], [1.72, 2.85, 40.87], [1.72, 2.85, 38.52], [1.72, 0.49, 38.52], [1.72, 0.49, 36.16], [1.72, 2.85, 36.16], [1.72, 2.85, 33.84], [1.71, 0.5, 33.83], [1.71, 0.5, 31.54], [1.73, 2.87, 31.49]], "relaxed_positions_A": [[2.36, 0.0, 7.89], [4.71, 2.36, 9.3], [0.0, 4.71, 10.6], [2.35, 2.35, 10.6], [2.35, 0.0, 11.92], [0.0, 2.36, 13.19], [2.36, 0.0, 15.63], [0.0, 2.36, 16.93], [0.0, 0.0, 18.26], [2.36, 2.36, 18.26], [2.36, 0.0, 19.59], [0.0, 2.36, 20.89], [2.36, 0.0, 23.33], [4.71, 2.36, 24.59], [0.01, 4.71, 25.91], [2.35, 2.35, 25.91], [2.37, 4.7, 27.2], [-0.0, 2.35, 28.47], [4.07, 0.49, 52.61], [4.07, 2.85, 52.61], [4.07, 2.85, 50.29], [4.07, 0.5, 50.28], [4.07, 0.5, 47.96], [4.07, 2.85, 47.96], [4.07, 2.85, 45.6], [4.07, 0.5, 45.6], [4.07, 0.5, 43.25], [4.07, 2.85, 43.25], [4.07, 2.85, 40.89], [4.07, 0.5, 40.89], [4.07, 0.5, 38.54], [4.07, 2.85, 38.54], [4.07, 2.85, 36.19], [4.07, 0.5, 36.19], [4.07, 0.49, 33.85], [4.08, 2.85, 33.86], [4.07, 2.85, 31.53], [4.06, 0.48, 31.52], [1.72, 2.85, 52.61], [1.71, 0.5, 52.61], [1.72, 0.49, 50.29], [1.71, 2.85, 50.28], [1.72, 2.85, 47.96], [1.72, 0.5, 47.96], [1.72, 0.5, 45.6], [1.72, 2.85, 45.6], [1.72, 2.85, 43.25], [1.72, 0.5, 43.25], [1.72, 0.5, 40.89], [1.72, 2.85, 40.89], [1.72, 2.85, 38.54], [1.72, 0.5, 38.54], [1.72, 0.5, 36.19], [1.72, 2.85, 36.19], [1.72, 2.86, 33.85], [1.71, 0.5, 33.86], [1.71, 0.5, 31.56], [1.73, 2.86, 31.53]], "largest_force_eV_per_A": 0.059}, "notes_on_the_results": {"warnings": ["r²SCAN all but closes CdO's gap, so its edges are less sure."]}, "run_times": ["structure search with the learned potential PET-MAD and D3 (58 atoms): 78 s on 16 vCPUs (AMD EPYC).", "r²SCAN+rVV10 potentials and edges of a bulk crystal in our DFT code, 2 runs (2 to 6 atoms): 5 to 6 s each on 16 vCPUs (AMD EPYC, Intel Xeon).", "HSE06 band edges of a bulk crystal in our DFT code, 2 runs (2 to 6 atoms): 5 to 8 s each on 16 vCPUs (AMD EPYC).", "r²SCAN+rVV10 relaxation of a slab in our DFT code, 3 runs (18 to 58 atoms): 13 to 100 s each on 16 vCPUs (AMD EPYC).", "r²SCAN+rVV10 single point of a slab in our DFT code, 3 runs (18 to 58 atoms): 9 to 174 s each on 16 vCPUs (AMD EPYC, Intel Xeon)."]}